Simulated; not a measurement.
{"material": "Pmn2₁ Cu₂HgSiSe₄(010) on R-3m Bi₂Te₃(0001)", "family": "junctions of semiconductors and insulators", "design": {"substrate": "Bi2Te3", "film": "Cu2HgSiSe4", "fit": 1}, "method": "One abrupt interface between two stoichiometric slabs in vacuum, at 0 K, with the film strained to the substrate. Indices are on the axes of each space group's standard setting. Each crystal was relaxed beforehand in r²SCAN+rVV10 in VASP. The learned potential PET-MAD ranked its faces and endings, and with D3 chose the arrangement, and but for magnetic metals and some other magnets set the film's thinning and inner displacements and each slab's far face, which DFT holds as they are. r²SCAN+rVV10 in our DFT code (PAW, 480 eV, dipole correction) relaxed up to 6 Å on each side of the interface, and the same atoms of each slab alone, for up to three pairs of endings. The values are those of the pair with the highest work of separation less the cost of its two cuts, which is the potential's less what the bare slabs gain in DFT. Band edges are those of the unstrained bulk crystals in HSE06, plus any spin–orbit shift, lined up by the atoms' potentials in each slab's middle, and followed to the interface along any field there. The spin–orbit shifts of Bi₂Te₃ and Cu₂HgSiSe₄ are HSE06's own, on that build. They're how far the whole zone's edges move, against the mean potential, when the coupling is turned on.", "check_against_measurements": {"summary": "The valence offsets were compared with published measurements on 103 pairs, whatever face was measured, and the conduction offsets on 40, many of them derived from measured gaps. They were 0.91 and 0.93 eV off (root mean square). Half of the valence offsets were within 0.38 eV, but 19 missed by over 1 eV, and the worst by 3.9 eV. Sorted afterwards, those with a face that is said to be made neutral by a partly filled plane, or with a warning of a field, did no better than predicting no change, and those with a gap of over 6 eV were about 1.2 eV off. The work and the dipole are unchecked. About a fifth of the library was added after this comparison: most of its magnets, ordered alloys and semimetals, every crystal of over 24 atoms, and those with Pr, Nd or a noble gas.", "properties": {"valence offset": {"bar": "missed, with a mean error in a change of 0.92 eV, against a bar of 0.35 and 1.76 for predicting no change", "least_change_taken_as_resolved": "0.95 eV"}, "conduction offset": {"bar": "missed, with a mean error in a change of 0.70 eV, against a bar of 0.35 and 1.42 for predicting no change", "least_change_taken_as_resolved": "0.95 eV"}}}, "known_limit": "Our DFT code often warns that a k-mesh, which is shifted off Γ, lacks the crystal's symmetry. For 107 bulk crystals with that warning, the HSE06 gaps were within 0.1 eV of VASP's. Its effect on the slabs is untested.", "warnings": ["Nothing tests how far the two crystals would react in time, or whether this interface could be grown. Other faces, endings or oxygen contents can give very different values."], "caution": "Some of these results are doubtful; see the notes after them.", "substrate": {"formula": "Bi2Te3", "space_group": "R-3m", "lattice_lengths_A": [4.393, 4.393, 31.582], "face": "(0001)", "cells_in_the_ending": 1, "outer_planes_before_relaxing": "Te, Bi at 1.7 Å", "on_the_relaxed_bare_face": "each element's outermost atom lies at a depth of 0.0 Å for Te and 1.7 Å for Bi", "hse06_gap_eV": 0.08, "r2scan_rvv10_gap_without_spin_orbit_coupling_eV": 0.72, "spin_orbit_coupling_included": true, "bare_ionisation_energy_eV": 5.3, "bare_electron_affinity_eV": 5.21}, "film": {"formula": "Cu2HgSiSe4", "space_group": "Pmn2_1", "lattice_lengths_A": [8.003, 6.772, 6.574], "face": "(010)", "cells_in_the_ending": 1, "outer_planes_before_relaxing": "Cu₂Se₂, SiSe at 1.0 Å, HgSe at 1.3 Å", "on_the_relaxed_bare_face": "each element's outermost atom lies at a depth of 0.0 Å for Se, 0.9 Å for Cu, 1.2 Å for Si and 1.5 Å for Hg", "note": "The lattice lengths are the unstrained crystal's, and the bare levels the strained film's.", "hse06_gap_eV": 1.01, "r2scan_rvv10_gap_without_spin_orbit_coupling_eV": 0.31, "spin_orbit_coupling_included": true, "bare_ionisation_energy_eV": 5.5, "bare_electron_affinity_eV": 4.49}, "fit": "2 cells of Cu₂HgSiSe₄(010) on 6 of Bi₂Te₃(0001), with [100] along [10-10], in 100.3 Å² and 218 atoms; the film is strained by +0.2% and −4.9% in the plane and +2.7% along its normal", "values": {"valence_offset_eV": -0.2, "conduction_offset_eV": 0.72, "work_of_separation_J_per_m2": 0.25, "shortest_distance_across_A": 3.56, "interface_dipole_eV": -0.0, "alignment": "straddling (type I), with the lower conduction edge in Bi₂Te₃ and the higher valence edge in Bi₂Te₃"}, "standard_errors": {}, "definitions": {"valence_offset_eV": "The film's valence edge less the substrate's.", "conduction_offset_eV": "The film's conduction edge less the substrate's.", "work_of_separation_J_per_m2": "The energy to part the interface into two relaxed slabs, with the film still strained.", "shortest_distance_across_A": "The shortest distance between an atom of the substrate and one of the film.", "interface_dipole_eV": "How far joining raises the film's levels against the substrate's, from where a common vacuum level puts them."}, "search": ["the learned potential PET-MAD, with D3's dispersion, relaxed 32 placings, and has a work of separation of 0.26 J/m² for this one", "Bi₂Te₃ ends, before relaxing and in one cell of its face, in Te, Bi at 1.7 Å", "Cu₂HgSiSe₄ ends, before relaxing and in one cell of its face, in Cu₂Se₂, SiSe at 1.0 Å, HgSe at 1.3 Å"], "other_endings": [], "bonding": "shortest distance across 3.56 Å (Se–Te, the film's atom first); contacts within 1.17 times their covalent radii and 0.7 Å of both atoms' shortest: none", "structure": {"cell_A": [[0.0, 7.609, 0.0], [-13.18, 0.0, 0.0], [0.0, 0.0, 71.68]], "symbols": "Te Bi Te Bi Te Te Bi Te Bi Te Te Bi Te Bi Te Te Bi Te Bi Te Te Bi Te Bi Te Te Bi Te Bi Te Te Bi Te Bi Te Te Bi Te Bi Te Te Bi Te Bi Te Te Bi Te Bi Te Te Bi Te Bi Te Te Bi Te Bi Te Te Bi Te Bi Te Te Bi Te Bi Te Te Bi Te Bi Te Te Bi Te Bi Te Te Bi Te Bi Te Te Bi Te Bi Te Se Se Cu Cu Se Si Hg Se Se Hg Si Se Cu Cu Se Se Se Se Cu Cu Se Si Hg Se Se Hg Si Se Cu Cu Se Se Se Se Cu Cu Se Si Hg Se Se Hg Si Se Cu Cu Se Se Se Se Cu Cu Se Si Hg Se Se Hg Si Se Cu Cu Se Se Se Se Cu Cu Se Si Hg Se Se Hg Si Se Cu Cu Se Se Se Se Cu Cu Se Si Hg Se Se Hg Si Se Cu Cu Se Se Se Se Cu Cu Se Si Hg Se Se Hg Si Se Cu Cu Se Se Se Se Cu Cu Se Si Hg Se Se Hg Si Se Cu Cu Se Se", "substrate_atoms": 90, "positions_from_the_learned_potential_A": [[-8.78, 0.0, 7.16], [-6.58, 1.27, 8.87], [-8.78, 2.54, 10.93], [-8.79, 0.0, 12.97], [-6.59, 1.27, 14.69], [-8.79, 2.54, 17.7], [-6.59, 3.8, 19.42], [-6.59, 1.27, 21.46], [-8.79, 2.54, 23.49], [-6.59, 3.8, 25.21], [-6.59, 1.27, 28.23], [-8.79, 2.54, 29.94], [-8.79, 7.6, 31.98], [-6.6, 1.27, 34.02], [-8.79, 2.53, 35.74], [-10.98, 3.81, 7.16], [-8.78, 5.08, 8.87], [-10.98, 6.34, 10.93], [-10.98, 3.8, 12.97], [-8.79, 5.07, 14.69], [-10.98, 6.34, 17.7], [-8.79, 7.61, 19.42], [-8.79, 5.07, 21.46], [-10.98, 6.34, 23.49], [-8.79, 7.61, 25.21], [-8.79, 5.07, 28.23], [-10.98, 6.34, 29.94], [-11.0, 3.8, 32.0], [-8.82, 5.06, 34.04], [-10.98, 6.34, 35.8], [-4.39, 0.0, 7.16], [-2.19, 1.27, 8.87], [-4.39, 2.54, 10.93], [-4.39, 0.0, 12.97], [-2.2, 1.27, 14.69], [-4.39, 2.54, 17.7], [-2.2, 3.8, 19.42], [-2.2, 1.27, 21.46], [-4.39, 2.54, 23.49], [-2.2, 3.8, 25.21], [-2.2, 1.27, 28.23], [-4.39, 2.54, 29.94], [-4.4, 7.6, 31.98], [-2.22, 1.24, 34.03], [-4.4, 2.52, 35.74], [-6.58, 3.81, 7.16], [-4.39, 5.08, 8.87], [-6.59, 6.34, 10.93], [-6.59, 3.8, 12.97], [-4.39, 5.07, 14.69], [-6.59, 6.34, 17.7], [-4.39, 7.61, 19.42], [-4.39, 5.07, 21.46], [-6.59, 6.34, 23.49], [-4.39, 7.61, 25.21], [-4.39, 5.07, 28.23], [-6.59, 6.34, 29.94], [-6.59, 3.82, 31.99], [-4.39, 5.06, 34.05], [-6.6, 6.35, 35.7], [-13.17, 0.0, 7.16], [-10.98, 1.27, 8.87], [-13.18, 2.54, 10.93], [-13.18, 0.0, 12.97], [-10.98, 1.27, 14.69], [-13.18, 2.54, 17.7], [-10.98, 3.8, 19.42], [-10.98, 1.27, 21.46], [-13.18, 2.54, 23.49], [-10.98, 3.8, 25.21], [-10.98, 1.27, 28.23], [-0.0, 2.54, 29.94], [-0.01, 0.01, 31.97], [-10.98, 1.23, 34.03], [-0.0, 2.54, 35.66], [-2.19, 3.81, 7.16], [-13.17, 5.08, 8.87], [-2.19, 6.34, 10.93], [-2.2, 3.8, 12.97], [-0.0, 5.07, 14.69], [-2.2, 6.34, 17.7], [-0.0, 7.61, 19.42], [-0.0, 5.07, 21.46], [-2.2, 6.34, 23.49], [-0.0, 7.61, 25.21], [-13.18, 5.07, 28.23], [-2.2, 6.34, 29.94], [-2.19, 3.81, 32.0], [-0.01, 5.09, 34.05], [-2.2, 6.34, 35.8], [-3.37, 4.6, 64.52], [-3.37, 0.5, 64.51], [-5.48, 4.51, 63.56], [-5.48, 0.58, 63.55], [-6.88, 6.35, 63.78], [-2.55, 6.36, 63.34], [-9.22, 2.56, 63.03], [-6.5, 2.55, 62.87], [-3.07, 6.35, 61.09], [-5.76, 6.35, 61.22], [-5.79, 2.55, 60.72], [-3.51, 2.55, 60.55], [-2.41, 4.48, 59.75], [-2.42, 0.62, 59.74], [-6.63, 4.31, 59.59], [-6.64, 0.79, 59.59], [-3.34, 4.6, 57.52], [-3.34, 0.5, 57.51], [-5.7, 4.42, 57.37], [-5.71, 0.67, 57.36], [-6.8, 6.35, 56.51], [-2.49, 6.35, 56.33], [-9.02, 2.55, 56.07], [-6.38, 2.55, 56.03], [-3.08, 6.35, 54.11], [-5.73, 6.36, 54.08], [-5.79, 2.55, 53.82], [-3.5, 2.55, 53.65], [-2.41, 4.48, 52.79], [-2.42, 0.62, 52.79], [-6.63, 4.31, 52.64], [-6.64, 0.79, 52.64], [-3.34, 4.6, 50.56], [-3.34, 0.5, 50.56], [-5.7, 4.42, 50.41], [-5.71, 0.67, 50.41], [-6.8, 6.35, 49.55], [-2.49, 6.35, 49.37], [-9.02, 2.55, 49.12], [-6.38, 2.55, 49.08], [-3.08, 6.35, 47.16], [-5.73, 6.36, 47.13], [-5.79, 2.55, 46.86], [-3.5, 2.55, 46.69], [-2.41, 4.48, 45.83], [-2.42, 0.62, 45.83], [-6.63, 4.31, 45.68], [-6.64, 0.79, 45.68], [-3.34, 4.6, 43.6], [-3.34, 0.5, 43.6], [-5.71, 4.38, 43.46], [-5.71, 0.71, 43.46], [-6.79, 6.35, 42.65], [-2.49, 6.35, 42.48], [-9.09, 2.55, 41.96], [-6.39, 2.55, 42.11], [-3.2, 6.34, 40.32], [-5.9, 6.35, 40.17], [-5.82, 2.54, 39.88], [-3.56, 2.53, 39.44], [-2.19, 4.38, 39.6], [-2.18, 0.67, 39.57], [-6.64, 4.3, 38.7], [-6.64, 0.79, 38.69], [-9.96, 4.6, 64.52], [-9.96, 0.5, 64.51], [-12.07, 4.51, 63.56], [-12.07, 0.58, 63.55], [-0.29, 6.35, 63.78], [-9.14, 6.36, 63.34], [-2.63, 2.56, 63.03], [-13.09, 2.55, 62.87], [-9.66, 6.35, 61.09], [-12.35, 6.35, 61.22], [-12.38, 2.55, 60.72], [-10.1, 2.55, 60.55], [-9.0, 4.48, 59.75], [-9.01, 0.62, 59.74], [-0.04, 4.31, 59.59], [-0.05, 0.79, 59.59], [-9.93, 4.6, 57.52], [-9.93, 0.5, 57.51], [-12.29, 4.42, 57.37], [-12.3, 0.67, 57.36], [-0.21, 6.35, 56.51], [-9.08, 6.35, 56.33], [-2.43, 2.55, 56.07], [-12.97, 2.55, 56.03], [-9.67, 6.35, 54.11], [-12.32, 6.36, 54.08], [-12.38, 2.55, 53.82], [-10.09, 2.55, 53.65], [-9.0, 4.48, 52.79], [-9.01, 0.62, 52.79], [-0.04, 4.31, 52.64], [-0.05, 0.79, 52.64], [-9.93, 4.6, 50.56], [-9.93, 0.5, 50.56], [-12.29, 4.42, 50.41], [-12.3, 0.67, 50.41], [-0.21, 6.35, 49.55], [-9.08, 6.35, 49.37], [-2.43, 2.55, 49.12], [-12.97, 2.55, 49.08], [-9.67, 6.35, 47.16], [-12.32, 6.36, 47.13], [-12.38, 2.55, 46.86], [-10.09, 2.55, 46.69], [-9.0, 4.48, 45.83], [-9.01, 0.62, 45.83], [-0.04, 4.31, 45.68], [-0.05, 0.79, 45.68], [-9.93, 4.6, 43.6], [-9.93, 0.5, 43.6], [-12.3, 4.37, 43.46], [-12.3, 0.72, 43.46], [-0.21, 6.35, 42.7], [-9.07, 6.35, 42.48], [-2.49, 2.55, 41.99], [-12.98, 2.55, 42.09], [-9.75, 6.34, 40.32], [-12.44, 6.35, 40.26], [-12.43, 2.54, 39.85], [-10.17, 2.54, 39.37], [-8.77, 4.36, 39.61], [-8.77, 0.71, 39.6], [-0.05, 4.34, 38.73], [-0.05, 0.74, 38.72]], "relaxed_positions_A": [[-8.78, 0.0, 7.16], [-6.58, 1.27, 8.87], [-8.78, 2.54, 10.93], [-8.79, 0.0, 12.97], [-6.59, 1.27, 14.69], [-8.79, 2.54, 17.7], [-6.59, 3.8, 19.42], [-6.59, 1.27, 21.46], [-8.79, 2.54, 23.49], [-6.59, 3.8, 25.21], [-6.59, 1.27, 28.23], [-8.79, 2.54, 29.94], [-8.78, 7.6, 31.98], [-6.6, 1.27, 34.02], [-8.8, 2.52, 35.74], [-10.98, 3.81, 7.16], [-8.78, 5.08, 8.87], [-10.98, 6.34, 10.93], [-10.98, 3.8, 12.97], [-8.79, 5.07, 14.69], [-10.98, 6.34, 17.7], [-8.79, 7.61, 19.42], [-8.79, 5.07, 21.46], [-10.98, 6.34, 23.49], [-8.79, 7.61, 25.21], [-8.79, 5.07, 28.23], [-10.98, 6.34, 29.94], [-11.0, 3.8, 31.99], [-8.81, 5.06, 34.03], [-10.97, 6.33, 35.78], [-4.39, 0.0, 7.16], [-2.19, 1.27, 8.87], [-4.39, 2.54, 10.93], [-4.39, 0.0, 12.97], [-2.2, 1.27, 14.69], [-4.39, 2.54, 17.7], [-2.2, 3.8, 19.42], [-2.2, 1.27, 21.46], [-4.39, 2.54, 23.49], [-2.2, 3.8, 25.21], [-2.2, 1.27, 28.23], [-4.39, 2.54, 29.94], [-4.4, 7.6, 31.98], [-2.22, 1.25, 34.01], [-4.39, 2.51, 35.74], [-6.58, 3.81, 7.16], [-4.39, 5.08, 8.87], [-6.59, 6.34, 10.93], [-6.59, 3.8, 12.97], [-4.39, 5.07, 14.69], [-6.59, 6.34, 17.7], [-4.39, 7.61, 19.42], [-4.39, 5.07, 21.46], [-6.59, 6.34, 23.49], [-4.39, 7.61, 25.21], [-4.39, 5.07, 28.23], [-6.59, 6.34, 29.94], [-6.59, 3.81, 31.99], [-4.39, 5.06, 34.04], [-6.61, 6.34, 35.69], [-13.17, 0.0, 7.16], [-10.98, 1.27, 8.87], [-13.18, 2.54, 10.93], [-13.18, 0.0, 12.97], [-10.98, 1.27, 14.69], [-13.18, 2.54, 17.7], [-10.98, 3.8, 19.42], [-10.98, 1.27, 21.46], [-13.18, 2.54, 23.49], [-10.98, 3.8, 25.21], [-10.98, 1.27, 28.23], [0.0, 2.54, 29.94], [-0.0, 0.0, 31.97], [-10.97, 1.25, 34.01], [-0.0, 2.53, 35.64], [-2.19, 3.81, 7.16], [-13.17, 5.08, 8.87], [-2.19, 6.34, 10.93], [-2.2, 3.8, 12.97], [0.0, 5.07, 14.69], [-2.2, 6.34, 17.7], [0.0, 7.61, 19.42], [0.0, 5.07, 21.46], [-2.2, 6.34, 23.49], [0.0, 7.61, 25.21], [-13.18, 5.07, 28.23], [-2.2, 6.34, 29.94], [-2.19, 3.8, 32.0], [-0.0, 5.09, 34.04], [-2.21, 6.33, 35.79], [-3.37, 4.6, 64.54], [-3.37, 0.5, 64.53], [-5.47, 4.5, 63.58], [-5.47, 0.57, 63.56], [-6.87, 6.34, 63.8], [-2.54, 6.35, 63.36], [-9.21, 2.55, 63.05], [-6.5, 2.54, 62.88], [-3.07, 6.35, 61.11], [-5.76, 6.35, 61.23], [-5.79, 2.55, 60.73], [-3.5, 2.54, 60.57], [-2.41, 4.47, 59.76], [-2.41, 0.61, 59.76], [-6.63, 4.3, 59.61], [-6.63, 0.79, 59.61], [-3.33, 4.59, 57.53], [-3.34, 0.5, 57.53], [-5.7, 4.41, 57.38], [-5.7, 0.67, 57.38], [-6.8, 6.35, 56.52], [-2.49, 6.35, 56.35], [-9.01, 2.55, 56.09], [-6.37, 2.54, 56.05], [-3.08, 6.35, 54.13], [-5.73, 6.35, 54.1], [-5.78, 2.54, 53.83], [-3.5, 2.54, 53.66], [-2.41, 4.47, 52.8], [-2.41, 0.61, 52.8], [-6.63, 4.3, 52.65], [-6.63, 0.79, 52.65], [-3.33, 4.59, 50.58], [-3.34, 0.5, 50.57], [-5.7, 4.41, 50.42], [-5.7, 0.67, 50.42], [-6.8, 6.35, 49.57], [-2.49, 6.35, 49.39], [-9.01, 2.55, 49.13], [-6.37, 2.54, 49.09], [-3.08, 6.35, 47.17], [-5.73, 6.35, 47.14], [-5.78, 2.54, 46.87], [-3.5, 2.54, 46.7], [-2.41, 4.47, 45.85], [-2.41, 0.61, 45.84], [-6.63, 4.3, 45.69], [-6.63, 0.79, 45.69], [-3.33, 4.59, 43.62], [-3.34, 0.5, 43.62], [-5.7, 4.39, 43.47], [-5.7, 0.7, 43.47], [-6.78, 6.35, 42.64], [-2.49, 6.35, 42.48], [-9.1, 2.55, 42.0], [-6.41, 2.55, 42.14], [-3.2, 6.34, 40.32], [-5.91, 6.35, 40.16], [-5.84, 2.54, 39.91], [-3.55, 2.53, 39.5], [-2.18, 4.39, 39.58], [-2.18, 0.67, 39.56], [-6.62, 4.28, 38.69], [-6.63, 0.8, 38.7], [-9.96, 4.6, 64.54], [-9.96, 0.5, 64.53], [-12.06, 4.5, 63.58], [-12.06, 0.57, 63.56], [-0.28, 6.34, 63.8], [-9.13, 6.35, 63.36], [-2.62, 2.55, 63.05], [-13.09, 2.54, 62.88], [-9.66, 6.35, 61.11], [-12.35, 6.35, 61.23], [-12.38, 2.55, 60.73], [-10.09, 2.54, 60.57], [-9.0, 4.47, 59.76], [-9.0, 0.61, 59.76], [-0.04, 4.3, 59.61], [-0.04, 0.79, 59.61], [-9.92, 4.59, 57.53], [-9.93, 0.5, 57.53], [-12.29, 4.41, 57.38], [-12.29, 0.67, 57.38], [-0.21, 6.35, 56.52], [-9.08, 6.35, 56.35], [-2.42, 2.55, 56.09], [-12.96, 2.54, 56.05], [-9.67, 6.35, 54.13], [-12.32, 6.35, 54.1], [-12.37, 2.54, 53.83], [-10.09, 2.54, 53.66], [-9.0, 4.47, 52.8], [-9.0, 0.61, 52.8], [-0.04, 4.3, 52.65], [-0.04, 0.79, 52.65], [-9.92, 4.59, 50.58], [-9.93, 0.5, 50.57], [-12.29, 4.41, 50.42], [-12.29, 0.67, 50.42], [-0.21, 6.35, 49.57], [-9.08, 6.35, 49.39], [-2.42, 2.55, 49.13], [-12.96, 2.54, 49.09], [-9.67, 6.35, 47.17], [-12.32, 6.35, 47.14], [-12.37, 2.54, 46.87], [-10.09, 2.54, 46.7], [-9.0, 4.47, 45.85], [-9.0, 0.61, 45.84], [-0.04, 4.3, 45.69], [-0.04, 0.79, 45.69], [-9.92, 4.59, 43.62], [-9.93, 0.5, 43.62], [-12.29, 4.38, 43.46], [-12.29, 0.71, 43.46], [-0.21, 6.35, 42.7], [-9.06, 6.35, 42.48], [-2.5, 2.55, 42.02], [-12.99, 2.54, 42.13], [-9.76, 6.34, 40.31], [-12.45, 6.35, 40.25], [-12.44, 2.54, 39.89], [-10.16, 2.54, 39.45], [-8.76, 4.38, 39.58], [-8.77, 0.7, 39.58], [-0.04, 4.34, 38.74], [-0.03, 0.75, 38.73]], "largest_force_eV_per_A": 0.02}, "notes_on_the_results": {"warnings": ["Spin–orbit coupling may close or invert Bi₂Te₃'s gap, so its edges may be out by a few tenths of an eV.", "The comparison with measurements had no search of the whole zone, and took every spin–orbit shift from r²SCAN, so it doesn't test how the edges of Bi₂Te₃ and Cu₂HgSiSe₄ are found here."]}, "run_times": ["structure search with the learned potential PET-MAD and D3 (218 atoms): 435 s on 16 vCPUs (AMD EPYC).", "r²SCAN+rVV10 potentials and edges of a bulk crystal in our DFT code, 2 runs (5 to 16 atoms): 7 to 11 s each on 16 vCPUs (AMD EPYC).", "HSE06 band edges of a bulk crystal in our DFT code, 2 runs (5 to 16 atoms): 10 to 12 s each on 16 vCPUs (AMD EPYC).", "r²SCAN+rVV10 relaxation of a slab in our DFT code, 3 runs (90 to 218 atoms): 95 to 702 s each on 16 vCPUs (AMD EPYC, Intel Xeon).", "r²SCAN+rVV10 single point of a slab in our DFT code (218 atoms): 467 s on 60 vCPUs (Intel Xeon).", "r²SCAN+rVV10 single point of a slab in our DFT code, 2 runs (90 to 128 atoms): 89 to 208 s each on 16 vCPUs (AMD EPYC).", "HSE06 band edges of Bi₂Te₃, at listed points and over the zone, in our DFT code (5 atoms): 14 s on 16 vCPUs (AMD EPYC).", "HSE06 band edges of Bi₂Te₃ over the zone, without and with spin–orbit coupling, each started from r²SCAN, in our DFT code (5 atoms): 174 s on 16 vCPUs (Intel Xeon).", "HSE06 band edges of Cu₂HgSiSe₄, at listed points and over the zone, in our DFT code (16 atoms): 25 s on 16 vCPUs (AMD EPYC).", "HSE06 band edges of Cu₂HgSiSe₄ over the zone, without and with spin–orbit coupling, each started from r²SCAN, in our DFT code (16 atoms): 116 s on 16 vCPUs (Intel Xeon)."]}